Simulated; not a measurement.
{"formula": "Ba4GaIr2O10", "space_group": "Cmc2_1", "property": "Bader charges", "method": {"name": "r²SCAN, with Bader's analysis of the density", "program": "our DFT code", "known_error": "In our tests on over 100 crystals, our DFT code's and VASP's mean charges of an element differed by 0.01 e in the median, and by about 0.3 e at most, in perchlorates, where our DFT code's match a calculation with all the electrons."}, "notes": ["Sites are numbered by element in the order of the structure's list, and are given only where an element's atoms differ by 0.05 e or more.", "A Bader charge is not an oxidation state: in a salt it's usually smaller, and in an alloy it also counts how the atoms share the space.", "Our own script averages the atoms' charges, and gives any maximum of the density on a bond between two like atoms of a non-metal or metalloid to those atoms.", "The values leave out spin–orbit coupling.", "The remaining notes are on the crystal's structure and ground state.", "The ground state's band edges weren't searched for again with spin–orbit coupling, so its gap with that may be too wide. The ground state's two gaps alone don't show whether spin–orbit coupling has inverted the bands.", "r²SCAN can choose the wrong magnetic order, or give one to a crystal that really has none."], "caution": "The crystal's structure or ground state is in some doubt; see the notes after the results.", "structure": {"cell": {"a": 5.746, "b": 13.438, "c": 13.054}, "sites": [["Ba", "4a", 0, 0.0061, 0], ["Ba", "4a", 0, 0.2126, 0.2379], ["Ba", "4a", 0, 0.2861, 0.521], ["Ba", "4a", 0, 0.4874, 0.7639], ["Ga", "4a", 0, 0.3904, 0.0348], ["Ir", "4a", 0, 0.1301, 0.7342], ["Ir", "4a", 0, 0.2447, 0.8844], ["O", "4a", 0, 0.0145, 0.2239], ["O", "4a", 0, 0.2064, 0.03], ["O", "4a", 0, 0.2863, 0.733], ["O", "4a", 0, 0.4739, 0.5468], ["O", "8b", 0.221, 0.354, 0.92], ["O", "8b", 0.2287, 0.1333, 0.8498], ["O", "8b", 0.2471, 0.1378, 0.6315]], "relaxed_in": "r²SCAN", "starting_structure": "a guess, made by putting other elements into another crystal's structure, and relaxing or resizing it with learned potentials"}, "values": {"mean_charges_e": {"Ba": 1.6, "Ga": 1.94, "Ir": 1.75, "O": -1.18}, "charges_of_unlike_sites_e": {"Ir1": 1.85, "Ir2": 1.65, "O1": -1.16, "O2": -1.2, "O3": -1.14, "O4": -1.39, "O5": -1.21, "O6": -1.07, "O7": -1.2}, "mean_basin_volumes_Å3": {"Ba": 22.7, "Ga": 7.4, "Ir": 11.3, "O": 13.1}}, "ground_state": {"method": "r²SCAN", "program": "our DFT code", "energy_above_hull_meV_per_atom": 13, "magnetic_order": "antiferromagnetic"}, "notes_on_the_results": {"notes": ["The remaining notes are on the crystal's structure and ground state.", "In r²SCAN, a gap as narrow as this crystal's is often half the real one, or less."]}, "run_times": {"this_property": ["Our DFT code, r²SCAN single point with Bader charges (68 atoms, 96 k-points, spin-polarised): 15 min on 16 vCPUs (AMD EPYC)."]}}